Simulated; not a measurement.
{"formula": "Sr2MgReN4", "space_group": "P2_1/m", "property": "magnetic ground state among collinear orders", "method": {"name": "r²SCAN", "program": "dft", "known_error": "On metals with no moment on V to Ni or in an f shell in our tests, it told rightly whether a magnet has a net moment or is an antiferromagnet in 4 of 7, gave moments to 7 of 18 that have no magnetic order, and made weak magnets' moments several times too large. Its competing phases and elements may have used any of our builds. Put on one zero, their energies agreed within 0.13 meV per atom in nine of ten, but about one magnetic run in fifty ended in another state."}, "notes": ["The moments are spins alone, and a site's is that within a sphere whose radius is about 0.4 of its atom's shortest bond.", "A label such as N3 counts that element's sites, in the structure's order.", "The values with spin–orbit coupling rest on a further run, with no atom moved and the spins started along c. All the others leave it out.", "r²SCAN can give a metal moments that are too large, or that the real one lacks, and can choose the wrong order."], "caution": "Some of these results are doubtful; see the notes after them.", "structure": {"cell": {"a": 6.227, "b": 5.959, "c": 6.824, "beta": 105.75}, "sites": [["Sr", "2e", 0.2237, 0.25, 0.4299], ["Sr", "2e", 0.2423, 0.25, 0.9361], ["Mg", "2e", 0.6949, 0.25, 0.3009], ["Re", "2e", 0.7172, 0.25, 0.8025], ["N", "2e", 0.8769, 0.25, 0.0779], ["N", "2e", 0.8851, 0.25, 0.6104], ["N", "4f", 0.4686, 0.5047, 0.2459]], "relaxed_in": "r²SCAN", "starting_structure": "a guess, made by putting other elements into another crystal's structure, and relaxing or resizing it with learned potentials"}, "values": {"magnetic_order": "antiferromagnetic", "kind_of_order_is_decided_in_this_method": true, "net_moment_μB_per_formula_unit": 0.0, "site_moments_μB": {"Re": [0.22, -0.22], "N3": [0.03, -0.03]}, "with_spin_orbit": {"sizes_of_spin_moments_μB": {"Re": 0.22}}, "without_it_on_the_same_k_points": {"sizes_of_spin_moments_μB": {"Re": 0.22}}, "list_of_orders": [{"order": "spins opposed in none of the Re–Re pairs at 4.86 Å, all at 5.20 Å, all at 5.22 Å, all at 6.25 Å and none at 6.81 Å", "energy_meV_per_magnetic_atom": -13.0}, {"order": "the ground state's order (spins opposed in half of the Re–Re pairs at 4.86 Å, half at 5.20 Å, half at 5.22 Å, all at 6.25 Å and 3/4 at 6.81 Å)", "energy_meV_per_magnetic_atom": -12.3}, {"order": "spins opposed in all of the Re–Re pairs at 4.86 Å, all at 5.20 Å, all at 5.22 Å, none at 6.25 Å and half at 6.81 Å", "energy_meV_per_magnetic_atom": -8.5}, {"order": "spins opposed in half of the Re–Re pairs at 4.86 Å, half at 5.20 Å, half at 5.22 Å, none at 6.25 Å and 3/4 at 6.81 Å", "energy_meV_per_magnetic_atom": -5.3}, {"order": "parallel spins", "energy_meV_per_magnetic_atom": 0}]}, "ground_state": {"method": "r²SCAN", "program": "dft", "energy_above_hull_meV_per_atom": 5}, "notes_on_the_results": {"notes": ["By their coarse meshes of k-points, the list's energies can be several meV off.", "Spins are opposed in half of the Re–Re pairs at 4.84 Å and in half at 5.21 Å. The spins form (111) layers 1.5 to 1.8 Å apart, two up and two down.", "This is the lowest state found from 13 collinear starts. The list's distances and energies, per Re, are from rougher runs with fewer k-points, on the structure relaxed from parallel spins. With the two compared states relaxed and with the full k-points, this state lies 18.7 meV per Re below parallel spins. The order that is lowest in the list ends 3.9 meV per Re above this one. The list leaves out further states, from −4.4 up.", "The ground state's bands, in r²SCAN, touch or overlap only slightly, and that functional can close a real gap."]}}